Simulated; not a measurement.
{"formula": "Fr2CaAt4", "space_group": "I4/mmm", "property": "relaxed structure and formation energy", "method": {"name": "r²SCAN+rVV10", "program": "our DFT code", "known_error": "On compounds with a large volume per atom in our tests, it missed measured formation enthalpies by 0.06 eV per atom and volumes by 1.7% on average."}, "notes": ["A learned potential took the relaxation's first steps, and DFT finished it. No distortion of lower symmetry was looked for, except any that an order of spins or orbitals brings, so the crystal may be unstable against one.", "The values with spin–orbit coupling rest on a further run, with no atom moved. All the others leave it out. In our tests on six compounds, our DFT code and VASP differed by 0.01 eV per atom on average in the coupling's effect on the formation energy.", "The hull is built from a list of measured and predicted phases of these elements, in the same method. Most of those were relaxed by a learned potential and then loosely by DFT, which in a few left the potential's cell as it was.", "A label such as At1 counts that element's sites, in the structure's order.", "Our list of phases has no other structure of this formula, so none was compared.", "Nearly all the compounds of At and Fr from which the hull is built are copies of like elements' compounds, so a missing competing phase is likelier than usual.", "Spin–orbit coupling, left out unless a result names it, is strong in At. In our r²SCAN tests it raised four astatides' formation energies by 0.2 eV per At atom, lowered KAtF₄'s by as much, and narrowed the astatides' gaps by up to 0.9 eV.", "Astatine and francium have no stable isotopes, so this crystal is radioactive.", "The gap in r²SCAN+rVV10 is typically 20 to 30% too narrow, by our tests.", "With spin–orbit coupling a gap in r²SCAN+rVV10 is usually too narrow, so it needn't be nearer the real one than the gap without."], "structure": {"cell": {"a": 6.226, "c": 19.771}, "sites": [["Fr", "4e", 0, 0, 0.3604], ["Ca", "2a", 0, 0, 0], ["At", "4c", 0, 0.5, 0], ["At", "4e", 0, 0, 0.1624]], "relaxed_in": "r²SCAN+rVV10", "before_relaxation": {"source": "a guess, made by putting other elements into another crystal's structure, with its cell estimated from like compounds, by learned potentials and a fit to DFT's volumes", "space_group": "I4/mmm", "cell": {"a": 6.352, "c": 20.07}, "sites": [["Fr", "4e", 0, 0, 0.3631], ["Ca", "2a", 0, 0, 0], ["At", "4c", 0, 0.5, 0], ["At", "4e", 0, 0, 0.1585]]}}, "values": {"formation_energy_eV_per_atom": -1.547, "energy_above_hull_meV_per_atom": 33, "band_gap_eV": 3.31, "gap_is_direct": false, "least_direct_gap_eV": 3.43, "density_g_per_cm3": 5.75, "volume_Å3_per_atom": 54.74, "magnetic_order": "none", "formation_energy_with_spin_orbit_eV_per_atom": -1.423, "band_gap_with_spin_orbit_eV": 2.56, "least_direct_gap_with_spin_orbit_eV": 2.56, "dimensions_of_bonding": 3, "is_polar": false, "nearest_neighbours_Å": {"Ca–At": 3.11, "Fr–At": 3.92}, "neighbours": {"Fr": "9 At (1 at 3.92, 4 at 4.16 and 4 at 4.43 Å)", "Ca": "6 At (4 at 3.11 and 2 at 3.21 Å) [CaAt₆ octahedron]", "At1": "2 Ca at 3.11 Å (180° apart) and 4 Fr at 4.16 Å", "At2": "1 Ca at 3.21 Å and 5 Fr (1 at 3.92 and 4 at 4.43 Å)"}, "lowest_mixture_of_other_formulas": [{"formula": "FrCaAt3", "space_group": "Pnma", "share_of_atoms": 0.714, "formation_energy_eV_per_atom": -1.589, "structure_is_by_analogy": true}, {"formula": "FrAt", "space_group": "Pm-3m", "share_of_atoms": 0.286, "formation_energy_eV_per_atom": -1.557, "structure_is_by_analogy": true}], "energy_above_that_mixture_meV_per_atom": 33}, "notes_on_the_results": {"notes": ["The formation energy is relative to bcc Fr (a calculated form, as the solid has never been made), fcc Ca and solid At₂ (a calculated form, as the solid has never been made).", "The relaxed crystal is itself among the listed phases, one built by analogy with a form of Cs₂CaBr₄.", "No moments survive from a start with parallel spins.", "The band gap is indirect, from the zone-boundary point k = (0.5, 0.5, 0) to Γ. The least direct gap lies at Γ. Here k is in the reciprocal axes of the conventional cell."]}, "run_times": {"relaxation_and_ground_state": ["The learned potential PET-MAD, first guess at the structure, which DFT may not use (7 atoms): 8 s on 4 vCPUs (AMD EPYC).", "Our DFT code, r²SCAN+rVV10 single point, 2 runs (7 atoms): 26 s (25 k-points) and 82 s (32 k-points, spin-polarised) on 4 vCPUs (Intel Xeon).", "Our DFT code, r²SCAN+rVV10 relaxation, 2 runs (7 atoms, 32 k-points): 55 s (2 steps) and 7.6 min (23 steps) on 4 vCPUs (Intel Xeon).", "Our DFT code, r²SCAN+rVV10 relaxation (7 atoms, 100 k-points, 2 steps): 31 s on 16 vCPUs (Intel Xeon).", "Our DFT code, r²SCAN+rVV10 single point with band energies, 2 runs (7 atoms, 32 k-points): 38 s (bands at 14 k-points) and 53 s (bands at 40 k-points) on 4 vCPUs (Intel Xeon).", "Our DFT code, r²SCAN+rVV10+SOC single point with band energies, 2 runs (7 atoms, 25 k-points): 45 s (bands at 10 k-points) and 2.5 min (with a search for the band edges over many further k-points) on 16 vCPUs (Intel Xeon).", "Together these used 1.8 vCPU-hours."]}}